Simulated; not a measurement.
{"material": "Fd-3m ZnCr₂O₄(100) on I4mm BaSrTi₂O₆(110) [perovskite (100)]", "family": "junctions of semiconductors and insulators", "design": {"substrate": "BaSrTi2O6", "film": "ZnCr2O4", "fit": 1}, "method": "One abrupt interface between two stoichiometric slabs in vacuum, at 0 K, with the film strained to the substrate. Indices are on the axes of each space group's standard setting. Each crystal was relaxed beforehand in r²SCAN+rVV10 in VASP. The learned potential PET-MAD ranked its faces and endings, and with D3 chose the arrangement, and but for magnetic metals and some other magnets set the film's thinning and inner displacements and each slab's far face, which DFT holds as they are. r²SCAN+rVV10 in our DFT code (PAW, 480 eV, dipole correction) relaxed up to 6 Å on each side of the interface, and the same atoms of each slab alone, for up to three pairs of endings. The values are those of the pair with the highest work of separation less the cost of its two cuts, which is the potential's less what the bare slabs gain in DFT. Band edges are those of the unstrained bulk crystals in HSE06, plus any spin–orbit shift from r²SCAN in VASP, lined up by the atoms' potentials in each slab's middle, and followed to the interface along any field there.", "check_against_measurements": {"summary": "The valence offsets were compared with published measurements on 103 pairs, whatever face was measured, and the conduction offsets on 40, many of them derived from measured gaps. They were 0.91 and 0.93 eV off (root mean square). Half of the valence offsets were within 0.38 eV, but 19 missed by over 1 eV, and the worst by 3.9 eV. Sorted afterwards, those with a face that is said to be made neutral by a partly filled plane, or with a warning of a field, did no better than predicting no change, and those with a gap of over 6 eV were about 1.2 eV off. The work and the dipole are unchecked. About a fifth of the library was added after this comparison: most of its magnets, ordered alloys and semimetals, every crystal of over 24 atoms, and those with Pr, Nd or a noble gas.", "properties": {"valence offset": {"bar": "missed, with a mean error in a change of 0.92 eV, against a bar of 0.35 and 1.76 for predicting no change", "least_change_taken_as_resolved": "0.95 eV"}, "conduction offset": {"bar": "missed, with a mean error in a change of 0.70 eV, against a bar of 0.35 and 1.42 for predicting no change", "least_change_taken_as_resolved": "0.95 eV"}}}, "known_limit": "Our DFT code often warns that a k-mesh, which is shifted off Γ, lacks the crystal's symmetry. For 107 bulk crystals with that warning, the HSE06 gaps were within 0.1 eV of VASP's. Its effect on the slabs is untested.", "warnings": ["HSE06 can miss a magnet's gap by over 1 eV. It makes those of iron(III)'s and chromium(III)'s oxides too wide, and those of manganese(II)'s compounds too narrow.", "BaSrTi₂O₆ is a small ordered cell, which stands for a crystal whose mixed atoms are usually disordered. Its gap and band edges may differ from a random one's by a few tenths of an eV.", "Nothing tests how far the two crystals would react in time, or whether this interface could be grown. Other faces, endings or oxygen contents can give very different values."], "caution": "Some of these results are doubtful; see the notes after them.", "substrate": {"formula": "BaSrTi2O6", "space_group": "I4mm", "lattice_lengths_A": [5.577, 5.577, 7.928], "face": "(110)", "cells_in_the_ending": 1, "outer_planes_before_relaxing": "Ti₂O₄, BaSrO₂ at 2.0 Å", "on_the_relaxed_bare_face": "each element's outermost atom lies at a depth of 0.0 Å for O, 0.1 Å for Ti, 1.8 Å for Sr and 1.9 Å for Ba", "hse06_gap_eV": 3.31, "r2scan_rvv10_gap_without_spin_orbit_coupling_eV": 2.23, "spin_orbit_coupling_included": true, "bare_ionisation_energy_eV": 7.32, "bare_electron_affinity_eV": 4.01}, "film": {"formula": "ZnCr2O4", "space_group": "Fd-3m", "lattice_lengths_A": [8.343, 8.343, 8.243], "face": "(100)", "cells_in_the_ending": 1, "outer_planes_before_relaxing": "CrO₂, Zn at 1.1 Å, Cr₂O₄ at 2.2 Å (the cut goes through a plane of Cr₂O₄, and leaves it partly filled, with CrO₂)", "on_the_relaxed_bare_face": "each element's outermost atom lies at a depth of 0.0 Å for O, 0.8 Å for Cr and 1.1 Å for Zn", "space_group_note": "The group is that without the spins. The cell was relaxed in a magnetic order of lower symmetry.", "note": "The lattice lengths are the unstrained crystal's, and the bare levels the strained film's.", "hse06_gap_eV": 4.26, "r2scan_rvv10_gap_without_spin_orbit_coupling_eV": 2.34, "spin_orbit_coupling_included": false, "bare_ionisation_energy_eV": 8.22, "bare_electron_affinity_eV": 3.96}, "fit": "1 cell of ZnCr₂O₄(100) on 1 of BaSrTi₂O₆(110), with [011] along [1-11], in 31.3 Å² and 113 atoms; the film is strained by −4.3% and −5.0% in the plane and +5.5% along its normal", "values": {"valence_offset_eV": 0.55, "conduction_offset_eV": 1.5, "work_of_separation_J_per_m2": 2.14, "shortest_distance_across_A": 1.9, "interface_dipole_eV": 1.44, "alignment": "staggered (type II), with the lower conduction edge in BaSrTi₂O₆ and the higher valence edge in ZnCr₂O₄"}, "standard_errors": {"work_of_separation_J_per_m2": 0.07, "valence_offset_eV": 0.54, "conduction_offset_eV": 0.54, "interface_dipole_eV": 0.54, "shortest_distance_across_A": 0.02}, "definitions": {"valence_offset_eV": "The film's valence edge less the substrate's.", "conduction_offset_eV": "The film's conduction edge less the substrate's.", "work_of_separation_J_per_m2": "The energy to part the interface into two relaxed slabs, with the film still strained.", "shortest_distance_across_A": "The shortest distance between an atom of the substrate and one of the film.", "interface_dipole_eV": "How far joining raises the film's levels against the substrate's, from where a common vacuum level puts them.", "standard_errors": "Rough allowances for tied endings, a field in a slab, charge in r²SCAN's bands or a semimetal's gap on the k-mesh. They aren't statistical, and leave out the method's own error."}, "search": ["the learned potential PET-MAD, with D3's dispersion, relaxed 64 placings of 4 pairs of endings, and has a work of separation of 1.91 J/m² for this one", "BaSrTi₂O₆ ends, before relaxing and in one cell of its face, in Ti₂O₄, BaSrO₂ at 2.0 Å", "ZnCr₂O₄ ends, before relaxing and in one cell of its face, in CrO₂, Zn at 1.1 Å, Cr₂O₄ at 2.2 Å (the cut goes through a plane of Cr₂O₄, and leaves it partly filled, with CrO₂)", "BaSrTi₂O₆'s indices are on its ordered cell's axes, and its (110) is the (100) face of its parent perovskite", "the potential has no spin, and was given Ga in place of Cr"], "other_endings": ["in the same DFT with ZnCr₂O₄ ending in another arrangement of the same planes, which ranks 0.13 J/m² behind: valence offset −0.53 eV, conduction offset +0.42 eV, dipole +0.37 eV and work of separation 2.01 J/m², with a bare ionisation energy of 8.22 eV for ZnCr₂O₄ and Cr–O nearest across (its joined cell's furthest atom, of Zn, moved 0.47 Å; less sure, for states deep in a bare slab's gap and a rearranged bare slab)", "in the same DFT with BaSrTi₂O₆ ending in BaSrO₂, Ti₂O₄ at 2.0 Å and ZnCr₂O₄ ending in another arrangement of the same planes, which ranks 0.43 J/m² behind: valence offset −0.28 eV, conduction offset +0.67 eV, dipole +3.76 eV and work of separation 1.72 J/m², with a bare ionisation energy of 4.17 eV for BaSrTi₂O₆, a bare ionisation energy of 8.22 eV for ZnCr₂O₄ and Cr–O nearest across (its joined cell's furthest atom, of O, moved 0.69 Å; less sure, for states deep in a bare slab's gap and a rearranged bare slab)", "another pair of endings ties with the first, in this ranking or in the potential's alone, so its values could have come first"], "bonding": "shortest distance across 1.90 Å (Cr–O, the film's atom first); contacts within 1.17 times their covalent radii and 0.7 Å of both atoms' shortest: Cr–O 6.4 per nm² at 1.90–2.05 Å, O–Ti 6.4 per nm² at 1.91–1.99 Å", "magnetism": ["bulk ZnCr₂O₄ is antiferromagnetic, with 2.8 µB on Cr, which came lowest from 2 collinear starts in VASP's r²SCAN before it was relaxed, by 16 meV for each magnetic atom; longer and non-collinear orders weren't tried, and the real crystal's may differ", "in our DFT code's spheres, which differ from VASP's, its magnetic atoms nearest the interface have 2.2 µB on Cr, against 2.0 µB on Cr at the bare face; inside the slab they have 2.3 µB on Cr", "ZnCr₂O₄'s cells are counted as magnetic ones, and its slab's moments needn't cancel", "ZnCr₂O₄'s edges leave out spin–orbit coupling", "with spins started as in the bulk, the joined cell has 0.0 µB, and its parts 0.0"], "moments_of_the_structures_atoms_bohr_magnetons": [0.0, -0.0, -0.0, -0.0, -0.0, -0.0, -0.0, -0.0, -0.0, -0.0, 0.0, 0.0, -0.0, -0.0, 0.0, -0.0, -0.0, -0.0, 0.0, 0.0, -0.0, -0.0, -0.0, -0.0, 0.0, -0.0, -0.0, 0.0, 0.0, -0.0, 0.0, -0.0, -0.0, -0.0, -0.0, -0.0, -0.0, 0.0, 0.0, 0.0, 0.0, -0.0, -0.0, -0.0, -0.0, -0.0, -0.03, 0.0, -0.01, -0.02, -0.07, -0.08, 2.04, 0.0, 0.02, -0.01, 2.36, -2.23, -0.02, -0.03, -0.0, 0.0, 0.01, 2.28, -2.31, 0.0, 0.0, 0.0, -0.01, 0.0, 2.32, -2.32, -0.01, 0.01, -0.0, -0.01, 0.01, 2.32, -2.32, -0.01, 0.01, 0.0, -0.01, 0.01, 2.32, -2.32, -0.01, 0.01, 0.0, -0.01, 0.01, 2.31, -2.31, -0.01, 0.02, -0.0, -0.01, 0.01, 2.3, -2.34, -0.01, -0.0, -0.0, -0.02, 0.01, 2.29, -2.27, -0.0, 0.0, -0.0, -2.23, -0.02, 0.02], "structure": {"cell_A": [[5.592, 0.0, 0.0], [-0.029, 5.591, 0.0], [0.0, 0.0, 53.76]], "symbols": "Ba Sr O O O Ti Ti O O O Ba Sr O O O Ti Ti O O O Ba Sr O O O Ti Ti O O O Ba Sr O O O Ti Ti O O O Ba Sr O O O Ti Ti O O O O O Cr Zn O O Cr Cr O O Zn O O Cr Cr O O Zn O O Cr Cr O O Zn O O Cr Cr O O Zn O O Cr Cr O O Zn O O Cr Cr O O Zn O O Cr Cr O O Zn O O Cr Cr O O Zn Cr O O", "substrate_atoms": 50, "positions_from_the_learned_potential_A": [[2.77, 2.82, 7.08], [0.0, 0.01, 7.37], [2.72, 0.03, 7.09], [5.54, 2.87, 7.09], [1.34, 4.23, 9.03], [2.79, 0.01, 8.99], [-0.01, 2.8, 8.99], [4.12, 4.24, 9.02], [1.35, 1.45, 9.02], [4.15, 1.43, 9.0], [5.57, 0.02, 11.05], [2.78, 2.81, 11.04], [5.51, 2.84, 11.02], [2.75, 0.06, 11.02], [4.13, 1.45, 12.97], [-0.01, 2.79, 12.98], [2.77, 5.59, 12.98], [1.33, 1.46, 12.98], [4.11, 4.25, 12.98], [1.32, 4.25, 12.98], [2.76, 2.82, 14.95], [5.58, 0.01, 14.95], [2.74, 0.05, 14.95], [5.53, 2.85, 14.95], [1.32, 4.25, 16.92], [2.77, 5.59, 16.92], [-0.01, 2.79, 16.92], [4.11, 4.25, 16.92], [1.33, 1.46, 16.92], [4.13, 1.45, 16.93], [5.57, 0.02, 18.89], [2.77, 2.8, 18.89], [5.52, 2.84, 18.89], [2.75, 0.06, 18.89], [4.16, 1.45, 20.88], [5.53, 2.78, 20.89], [2.72, 5.52, 20.85], [1.33, 1.45, 20.93], [4.1, 4.22, 20.77], [1.34, 4.25, 20.83], [2.73, 2.78, 22.82], [5.43, 0.05, 22.8], [2.86, 5.47, 22.81], [5.48, 3.03, 22.86], [1.55, 4.03, 24.85], [2.51, 0.05, 24.72], [5.57, 2.96, 24.87], [4.58, 4.53, 25.25], [1.26, 1.23, 24.42], [4.11, 1.51, 24.68], [3.38, 2.89, 46.11], [1.89, 0.28, 46.68], [2.57, 4.46, 46.04], [1.94, 1.58, 45.33], [0.21, 4.44, 44.36], [3.2, 4.6, 44.2], [4.47, 3.06, 44.4], [4.65, 0.25, 43.92], [3.27, 1.64, 43.86], [0.28, 1.7, 44.2], [1.63, 4.54, 43.01], [4.65, 0.41, 42.01], [4.61, 3.06, 42.08], [0.4, 1.79, 41.88], [3.21, 1.77, 41.91], [1.8, 3.09, 41.74], [1.79, 0.44, 41.75], [4.58, 4.49, 40.79], [3.13, 1.79, 39.86], [0.48, 1.73, 39.86], [1.81, 0.36, 39.7], [1.8, 3.16, 39.7], [0.46, 4.53, 39.54], [3.12, 4.58, 39.54], [4.6, 1.76, 38.6], [1.77, 3.23, 37.66], [1.84, 0.29, 37.66], [3.19, 4.56, 37.5], [0.39, 4.56, 37.5], [4.63, 0.29, 37.34], [4.57, 3.23, 37.34], [1.81, 1.76, 36.4], [0.32, 4.58, 35.46], [3.26, 4.53, 35.45], [4.59, 3.16, 35.3], [4.61, 0.36, 35.3], [3.27, 1.73, 35.14], [0.34, 1.79, 35.14], [1.79, 4.55, 34.2], [4.58, 0.43, 33.25], [4.62, 3.09, 33.25], [0.41, 1.76, 33.09], [3.2, 1.76, 33.1], [1.82, 3.09, 32.94], [1.79, 0.43, 32.94], [4.54, 4.55, 32.01], [3.15, 1.76, 31.04], [0.47, 1.77, 31.03], [1.8, 0.36, 30.93], [1.83, 3.15, 30.91], [0.46, 4.51, 30.8], [3.1, 4.57, 30.72], [4.6, 1.79, 29.71], [1.76, 3.29, 28.72], [1.73, 0.29, 28.96], [3.14, 4.64, 28.63], [0.29, 4.49, 28.88], [4.68, 0.27, 28.37], [4.47, 3.33, 28.57], [1.74, 1.7, 27.59], [4.63, 0.6, 26.34], [2.78, 0.32, 26.65], [0.17, 2.05, 26.55]], "relaxed_positions_A": [[2.77, 2.82, 7.08], [0.0, 0.01, 7.37], [2.72, 0.03, 7.09], [5.54, 2.87, 7.09], [1.34, 4.23, 9.03], [2.79, 0.01, 8.99], [-0.01, 2.8, 8.99], [4.12, 4.24, 9.02], [1.35, 1.45, 9.02], [4.15, 1.43, 9.0], [5.57, 0.02, 11.05], [2.78, 2.81, 11.04], [5.51, 2.84, 11.02], [2.75, 0.06, 11.02], [4.13, 1.45, 12.97], [-0.01, 2.79, 12.98], [2.77, 5.59, 12.98], [1.33, 1.46, 12.98], [4.11, 4.25, 12.98], [1.32, 4.25, 12.98], [2.76, 2.82, 14.95], [5.58, 0.01, 14.95], [2.74, 0.05, 14.95], [5.53, 2.85, 14.95], [1.32, 4.25, 16.92], [2.77, 5.59, 16.92], [-0.01, 2.79, 16.92], [4.11, 4.25, 16.92], [1.33, 1.46, 16.92], [4.13, 1.45, 16.93], [5.57, 0.02, 18.89], [2.77, 2.8, 18.89], [5.52, 2.84, 18.89], [2.75, 0.06, 18.89], [4.15, 1.44, 20.88], [5.53, 2.78, 20.88], [2.73, 5.53, 20.85], [1.32, 1.45, 20.93], [4.1, 4.22, 20.78], [1.33, 4.25, 20.85], [2.73, 2.77, 22.83], [5.45, 0.03, 22.79], [2.87, 5.48, 22.82], [5.46, 3.0, 22.87], [1.52, 4.04, 24.83], [2.53, 0.01, 24.73], [5.54, 2.96, 24.88], [4.5, 4.5, 25.23], [1.27, 1.22, 24.46], [4.13, 1.48, 24.74], [3.38, 2.92, 46.02], [1.9, 0.3, 46.59], [2.57, 4.48, 45.95], [1.94, 1.61, 45.24], [0.21, 4.47, 44.27], [3.2, 4.62, 44.11], [4.48, 3.08, 44.31], [4.66, 0.27, 43.83], [3.28, 1.67, 43.77], [0.28, 1.73, 44.11], [1.63, 4.57, 42.92], [4.66, 0.44, 41.92], [4.62, 3.08, 41.99], [0.41, 1.82, 41.79], [3.21, 1.79, 41.82], [1.8, 3.12, 41.65], [1.8, 0.47, 41.66], [4.59, 4.51, 40.7], [3.14, 1.81, 39.77], [0.48, 1.76, 39.77], [1.82, 0.39, 39.61], [1.8, 3.18, 39.61], [0.47, 4.55, 39.45], [3.12, 4.61, 39.45], [4.61, 1.78, 38.51], [1.78, 3.25, 37.57], [1.84, 0.32, 37.56], [3.19, 4.58, 37.41], [0.4, 4.58, 37.41], [4.64, 0.32, 37.25], [4.57, 3.25, 37.25], [1.81, 1.79, 36.31], [0.33, 4.61, 35.36], [3.26, 4.55, 35.36], [4.6, 3.18, 35.21], [4.61, 0.39, 35.21], [3.28, 1.76, 35.05], [0.34, 1.81, 35.05], [1.8, 4.58, 34.11], [4.59, 0.46, 33.16], [4.62, 3.11, 33.16], [0.41, 1.78, 33.0], [3.21, 1.79, 33.01], [1.83, 3.11, 32.85], [1.79, 0.46, 32.85], [4.54, 4.58, 31.92], [3.17, 1.79, 31.01], [0.44, 1.79, 31.02], [1.81, 0.4, 30.87], [1.82, 3.17, 30.82], [0.44, 4.55, 30.69], [3.14, 4.6, 30.6], [4.61, 1.87, 29.67], [1.77, 3.28, 28.8], [1.72, 0.39, 28.95], [3.13, 4.71, 28.59], [0.3, 4.57, 28.78], [4.66, 0.37, 28.39], [4.48, 3.37, 28.51], [1.77, 1.74, 27.58], [4.65, 0.61, 26.36], [2.81, 0.23, 26.69], [0.19, 2.1, 26.56]], "largest_force_eV_per_A": 0.059}, "notes_on_the_results": {"warnings": ["Alone, the slab of ZnCr₂O₄ has states deep in its gap, as a face that isn't fully reconstructed does. Its bare levels, the dipole and the work may therefore be far from a real surface's, and so may the line-up where the crystals hardly bond.", "The joined cell has rearranged, moving an atom of O in ZnCr₂O₄ by 1.7 Å, and another search could end elsewhere.", "Alone, the slab of ZnCr₂O₄ has rearranged, moving an atom of O by 1.7 Å, much as in the joined cell. Its bare levels are that slab's, and the work is measured against it."]}, "run_times": ["structure search with the learned potential PET-MAD and D3 (113 atoms): 454 s on 16 vCPUs (AMD EPYC).", "r²SCAN+rVV10 potentials and edges of a bulk crystal in our DFT code, 2 runs (10 to 14 atoms): 10 to 23 s each on 16 vCPUs (AMD EPYC).", "HSE06 band edges of a bulk crystal in our DFT code, 2 runs (10 to 14 atoms): 11 to 87 s each on 16 vCPUs (AMD EPYC).", "r²SCAN+rVV10 relaxation of a slab in our DFT code, 7 runs (50 to 113 atoms): 62 to 3,345 s each on 16 vCPUs (AMD EPYC, Intel Xeon).", "r²SCAN+rVV10 single point of a slab in our DFT code, 7 runs (50 to 113 atoms): 23 to 705 s each on 16 vCPUs (AMD EPYC, Intel Xeon)."]}